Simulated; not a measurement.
{"material": "Pm-3n V₃Sn(100) on R-3m SrZrN₂(10-14)", "family": "metals on semiconductors and insulators", "design": {"substrate": "SrZrN2", "film": "V3Sn", "fit": 1}, "method": "One abrupt interface between two stoichiometric slabs in vacuum, at 0 K, with the film strained to the substrate. Indices are on the axes of each space group's standard setting. Each crystal was relaxed beforehand in r²SCAN+rVV10 in VASP. The learned potential PET-MAD ranked its faces and endings, and with D3 chose the arrangement, and but for magnetic metals and some other magnets set the film's thinning and inner displacements and each slab's far face, which DFT holds as they are. r²SCAN+rVV10 in our DFT code (PAW, 480 eV, dipole correction) relaxed up to 6 Å on each side of the interface, and the same atoms of each slab alone, for up to three pairs of endings. The values are those of the pair with the highest work of separation less the cost of its two cuts, which is the potential's less what the bare slabs gain in DFT. Band edges are those of the unstrained bulk crystals in HSE06, plus any spin–orbit shift from r²SCAN in VASP, lined up by the atoms' potentials in each slab's middle, and followed to the interface along any field there.", "check_against_measurements": {"summary": "The barriers were compared with published measurements on 249 pairs, whatever face was measured and with a pair's two barriers related by its measured gap, and were 0.45 eV off for electrons and 0.53 for holes (root mean square), with the largest misses on wide gaps. Their differences between two substrates under one metal beat predicting none, though for electrons only narrowly without the gaps of over 5 eV, but those between two metals on one substrate didn't: they were 0.44 eV off against 0.38, though 70% of those measured at 0.2 eV or more had the right sign. The works were compared with those of 62 pairs, mostly from liquid drops on ceramics or glass and then raised by 28% (the median by which the solid metals' calculated surface energies exceed their liquids' measured surface tensions), and were 0.76 J/m² too high on average, most of all on nitrides, SiC and diamond, and their differences were worse than predicting none (1.04 against 0.54 J/m²). The dipole is unchecked. Where two metals' barriers were calculated to differ by 0.65 eV or more, the measured difference was typically a third of that, so a ranking of metals is the calculation's, and may not hold in real contacts. The 25 electron barriers that were calculated at 0.6 eV or less, with 1.5 eV or more for holes, were 0.5 eV too low on average. About a fifth of the library was added after this comparison: most of its magnets, ordered alloys and semimetals, every crystal of over 24 atoms, and those with Pr, Nd or a noble gas. Eleven electron barriers with those metals, seven of them Cr's, were then 0.77 eV off, or 0.43 without Cr on BN, which was 2.2 eV too low. Three more were stopped unfinished.", "properties": {"electron barrier": {"bar": "missed, with an error in a change of substrate of 0.63 eV, against a bar of 0.40 and 1.31 for predicting no change", "least_change_taken_as_resolved": "0.65 eV"}, "hole barrier": {"bar": "missed, with an error in a change of substrate of 0.80 eV, against a bar of 0.40 and 1.71 for predicting no change", "least_change_taken_as_resolved": "0.8 eV"}}, "failed": {"a barrier's change between two metals on one substrate": "an error of 0.44 eV, against a bar of 0.40 and 0.38 for predicting no change", "work of separation": "an error in a change of 1.04 J/m², against a bar of 0.45 and 0.54 for predicting no change"}}, "known_limit": "Against measurements of liquid metals on crystals with a gap, this method's works of separation did worse than predicting no change. They are those of ideal, clean faces, and can be many times the measured ones, above all on diamond, SiC and nitrides. Our DFT code often warns that a k-mesh, which is shifted off Γ, lacks the crystal's symmetry. For 107 bulk crystals with that warning, the HSE06 gaps were within 0.1 eV of VASP's. Its effect on the slabs is untested.", "warnings": ["Nothing tests how far the two crystals would react in time, or whether this interface could be grown. Other faces, endings or oxygen contents can give very different values."], "caution": "Some of these results are doubtful; see the notes after them.", "substrate": {"formula": "SrZrN2", "space_group": "R-3m", "lattice_lengths_A": [3.37, 3.37, 17.731], "face": "(10-14)", "cells_in_the_ending": 1, "outer_planes_before_relaxing": "SrZrN, N at 0.3 Å, SrZrN at 2.5 Å, N at 2.8 Å", "on_the_relaxed_bare_face": "each element's outermost atom lies at a depth of 0.0 Å for Sr, 0.2 Å for N and 0.4 Å for Zr", "hse06_gap_eV": 1.15, "r2scan_rvv10_gap_without_spin_orbit_coupling_eV": 0.6, "spin_orbit_coupling_included": true, "bare_ionisation_energy_eV": 3.5, "bare_electron_affinity_eV": 2.35}, "film": {"formula": "V3Sn", "space_group": "Pm-3n", "lattice_lengths_A": [4.928, 4.928, 4.928], "face": "(100)", "cells_in_the_ending": 1, "outer_planes_before_relaxing": "V, V₂Sn at 1.2 Å, V at 2.5 Å", "on_the_relaxed_bare_face": "each element's outermost atom lies at a depth of 0.0 Å for V and 0.8 Å for Sn", "note": "The lattice lengths are the unstrained crystal's, and the bare levels the strained film's.", "bare_work_function_eV": 3.69}, "fit": "2 cells of V₃Sn(100) on 2 of SrZrN₂(10-14), with [01-1] along [1-210], in 47.7 Å² and 120 atoms; the film is strained by +1.5% and −3.3% in the plane and +1.1% along its normal", "values": {"electron_barrier_eV": -0.26, "hole_barrier_eV": 1.41, "work_of_separation_J_per_m2": 1.94, "shortest_distance_across_A": 1.84, "interface_dipole_eV": 1.6}, "standard_errors": {"electron_barrier_eV": 0.26, "hole_barrier_eV": 0.26, "interface_dipole_eV": 0.26}, "definitions": {"electron_barrier_eV": "The substrate's conduction edge less the Fermi level.", "hole_barrier_eV": "The Fermi level less the substrate's valence edge.", "work_of_separation_J_per_m2": "The energy to part the interface into two relaxed slabs, with the film still strained.", "shortest_distance_across_A": "The shortest distance between an atom of the substrate and one of the film.", "interface_dipole_eV": "How far joining raises the film's levels against the substrate's, from where a common vacuum level puts them.", "standard_errors": "Rough allowances for tied endings, a field in a slab, charge in r²SCAN's bands or a semimetal's gap on the k-mesh. They aren't statistical, and leave out the method's own error."}, "search": ["the learned potential PET-MAD, with D3's dispersion, relaxed 32 placings of 2 pairs of endings, and has a work of separation of 2.17 J/m² for this one", "SrZrN₂ ends, before relaxing and in one cell of its face, in SrZrN, N at 0.3 Å, SrZrN at 2.5 Å, N at 2.8 Å", "V₃Sn ends, before relaxing and in one cell of its face, in V, V₂Sn at 1.2 Å, V at 2.5 Å"], "other_endings": ["in the same DFT with V₃Sn ending in V₂Sn, V at 1.2 Å, V₂Sn at 2.5 Å, which ranks 0.38 J/m² behind: electron barrier −0.32 eV, hole barrier 1.47 eV, dipole +2.46 eV and work of separation 1.68 J/m², with a bare work function of 4.50 eV for V₃Sn and V–N nearest across (its joined cell's furthest atom, of V, moved 0.66 Å; less sure, for charge in r²SCAN's own bands and a negative barrier)"], "bonding": "shortest distance across 1.84 Å (V–N, the film's atom first); contacts within 1.17 times their covalent radii and 0.7 Å of both atoms' shortest: V–N 4.2 per nm² at 1.84–1.87 Å, Sn–Sr 2.1 per nm² at 3.19 Å, Sn–Zr 2.1 per nm² at 3.37 Å, V–Zr 4.2 per nm² at 3.41–3.51 Å, V–Sr 4.2 per nm² at 3.42–3.43 Å", "structure": {"cell_A": [[6.739, 0.0, 0.0], [0.0, 7.076, 0.0], [0.0, 0.0, 50.4]], "symbols": "N Sr Zr N N Sr Zr N N Sr Zr N N Sr Zr N N Sr Zr N N Sr Zr N N Sr Zr N N Sr Zr N N Sr Zr N N Sr Zr N N Sr Zr N N Sr Zr N N Sr Zr N N Sr Zr N N Sr Zr N N Sr Zr N N Sr Zr N N Sr Zr N N Sr Zr N N Sr Zr N V V Sn V V V Sn V V V Sn V V V Sn V V V Sn V V V Sn V V V Sn V V V Sn V V V Sn V V V Sn V", "substrate_atoms": 80, "positions_from_the_learned_potential_A": [[3.36, 1.75, 7.68], [1.68, 6.74, 7.46], [1.69, 3.19, 7.89], [3.36, 4.77, 7.9], [1.68, 3.31, 9.97], [3.37, 1.27, 10.13], [3.37, 4.92, 10.09], [1.68, 6.38, 10.25], [3.37, 4.93, 12.38], [1.68, 2.92, 12.54], [1.68, 6.46, 12.54], [3.37, 0.91, 12.7], [1.68, 6.54, 14.82], [3.37, 4.52, 14.98], [3.37, 0.99, 14.98], [1.68, 2.51, 15.14], [3.37, 1.07, 17.26], [1.68, 6.13, 17.42], [1.68, 2.59, 17.42], [3.37, 4.11, 17.58], [1.68, 2.67, 19.69], [3.37, 0.66, 19.86], [3.37, 4.2, 19.86], [1.68, 5.72, 20.02], [3.37, 4.28, 22.13], [1.68, 2.26, 22.29], [1.68, 5.8, 22.29], [3.37, 0.25, 22.45], [1.68, 5.88, 24.57], [3.37, 3.87, 24.73], [3.37, 0.33, 24.73], [1.68, 1.85, 24.89], [3.34, 0.41, 27.01], [1.69, 5.47, 27.14], [1.68, 1.89, 27.05], [3.35, 3.46, 27.34], [1.69, 2.03, 29.78], [6.73, 0.08, 29.68], [0.05, 3.57, 29.54], [1.67, 4.99, 29.53], [6.73, 1.75, 7.68], [5.05, 6.74, 7.46], [5.06, 3.19, 7.89], [6.73, 4.77, 7.9], [5.05, 3.31, 9.97], [0.0, 1.27, 10.13], [6.74, 4.92, 10.09], [5.05, 6.38, 10.25], [6.74, 4.93, 12.38], [5.05, 2.92, 12.54], [5.05, 6.46, 12.54], [6.74, 0.91, 12.7], [5.05, 6.54, 14.82], [6.74, 4.52, 14.98], [6.74, 0.99, 14.98], [5.05, 2.51, 15.14], [6.74, 1.07, 17.26], [5.05, 6.13, 17.42], [5.05, 2.59, 17.42], [6.74, 4.11, 17.58], [5.05, 2.67, 19.69], [6.74, 0.66, 19.86], [6.74, 4.2, 19.86], [5.05, 5.72, 20.02], [6.74, 4.28, 22.13], [5.05, 2.26, 22.29], [5.05, 5.8, 22.29], [6.74, 0.25, 22.45], [5.05, 5.88, 24.57], [6.74, 3.87, 24.73], [6.74, 0.33, 24.73], [5.05, 1.85, 24.89], [0.03, 0.41, 27.02], [5.06, 5.52, 27.18], [5.06, 1.95, 27.2], [0.03, 3.44, 27.3], [5.05, 2.08, 29.32], [3.36, 0.05, 29.73], [3.36, 3.55, 29.53], [5.06, 5.08, 29.83], [6.21, 2.84, 42.71], [4.15, 0.68, 42.71], [0.13, 7.07, 42.94], [1.82, 1.76, 41.59], [6.09, 0.87, 40.35], [0.91, 6.16, 40.36], [0.13, 3.52, 40.22], [1.81, 1.75, 39.1], [6.08, 2.61, 37.83], [4.31, 0.88, 37.83], [0.14, 7.05, 37.83], [1.8, 1.76, 36.6], [6.08, 0.88, 35.36], [0.93, 6.15, 35.36], [0.15, 3.52, 35.33], [1.84, 1.72, 34.13], [6.14, 2.71, 32.8], [4.22, 0.76, 32.94], [0.13, 7.04, 32.84], [1.66, 1.91, 31.66], [2.84, 6.38, 42.71], [0.78, 4.22, 42.71], [3.5, 3.53, 42.94], [5.18, 5.3, 41.59], [2.72, 4.41, 40.35], [4.28, 2.62, 40.36], [3.5, 7.06, 40.22], [5.18, 5.29, 39.1], [2.71, 6.14, 37.83], [0.94, 4.42, 37.83], [3.51, 3.51, 37.83], [5.2, 5.27, 36.6], [2.73, 4.42, 35.34], [4.3, 2.62, 35.34], [3.51, 7.05, 35.42], [5.15, 5.28, 34.15], [2.78, 6.23, 32.95], [0.86, 4.32, 32.72], [3.5, 3.48, 32.79], [5.16, 5.21, 31.66]], "relaxed_positions_A": [[3.36, 1.75, 7.68], [1.68, 6.74, 7.46], [1.69, 3.19, 7.89], [3.36, 4.77, 7.9], [1.68, 3.31, 9.97], [3.37, 1.27, 10.13], [3.37, 4.92, 10.09], [1.68, 6.38, 10.25], [3.37, 4.93, 12.38], [1.68, 2.92, 12.54], [1.68, 6.46, 12.54], [3.37, 0.91, 12.7], [1.68, 6.54, 14.82], [3.37, 4.52, 14.98], [3.37, 0.99, 14.98], [1.68, 2.51, 15.14], [3.37, 1.07, 17.26], [1.68, 6.13, 17.42], [1.68, 2.59, 17.42], [3.37, 4.11, 17.58], [1.68, 2.67, 19.69], [3.37, 0.66, 19.86], [3.37, 4.2, 19.86], [1.68, 5.72, 20.02], [3.37, 4.28, 22.13], [1.68, 2.26, 22.29], [1.68, 5.8, 22.29], [3.37, 0.25, 22.45], [1.68, 5.88, 24.57], [3.37, 3.87, 24.73], [3.37, 0.33, 24.73], [1.68, 1.85, 24.89], [3.33, 0.42, 27.02], [1.69, 5.49, 27.15], [1.68, 1.88, 27.03], [3.36, 3.47, 27.36], [1.7, 2.05, 29.83], [6.74, 0.09, 29.72], [0.05, 3.57, 29.54], [1.67, 4.98, 29.53], [6.73, 1.75, 7.68], [5.05, 6.74, 7.46], [5.06, 3.19, 7.89], [6.73, 4.77, 7.9], [5.05, 3.31, 9.97], [0.0, 1.27, 10.13], [6.74, 4.92, 10.09], [5.05, 6.38, 10.25], [6.74, 4.93, 12.38], [5.05, 2.92, 12.54], [5.05, 6.46, 12.54], [6.74, 0.91, 12.7], [5.05, 6.54, 14.82], [6.74, 4.52, 14.98], [6.74, 0.99, 14.98], [5.05, 2.51, 15.14], [6.74, 1.07, 17.26], [5.05, 6.13, 17.42], [5.05, 2.59, 17.42], [6.74, 4.11, 17.58], [5.05, 2.67, 19.69], [6.74, 0.66, 19.86], [6.74, 4.2, 19.86], [5.05, 5.72, 20.02], [6.74, 4.28, 22.13], [5.05, 2.26, 22.29], [5.05, 5.8, 22.29], [6.74, 0.25, 22.45], [5.05, 5.88, 24.57], [6.74, 3.87, 24.73], [6.74, 0.33, 24.73], [5.05, 1.85, 24.89], [0.04, 0.43, 27.03], [5.06, 5.54, 27.18], [5.06, 1.95, 27.22], [0.03, 3.45, 27.34], [5.03, 2.05, 29.31], [3.37, 0.06, 29.8], [3.36, 3.55, 29.51], [5.06, 5.04, 29.88], [6.19, 2.85, 42.79], [4.14, 0.69, 42.79], [0.11, 7.08, 43.02], [1.8, 1.77, 41.66], [6.07, 0.89, 40.42], [0.89, 6.18, 40.44], [0.11, 3.53, 40.3], [1.8, 1.77, 39.18], [6.07, 2.62, 37.9], [4.29, 0.89, 37.91], [0.12, 7.06, 37.91], [1.79, 1.77, 36.66], [6.08, 0.9, 35.41], [0.93, 6.17, 35.44], [0.14, 3.53, 35.38], [1.85, 1.72, 34.21], [6.14, 2.68, 32.87], [4.2, 0.79, 33.05], [0.13, 7.04, 32.9], [1.66, 1.93, 31.7], [2.82, 6.39, 42.79], [0.77, 4.23, 42.79], [3.48, 3.55, 43.02], [5.17, 5.31, 41.66], [2.7, 4.42, 40.42], [4.26, 2.64, 40.44], [3.48, 7.07, 40.3], [5.17, 5.31, 39.18], [2.7, 6.16, 37.9], [0.92, 4.43, 37.91], [3.49, 3.53, 37.91], [5.2, 5.28, 36.66], [2.72, 4.44, 35.43], [4.3, 2.62, 35.44], [3.5, 7.07, 35.52], [5.13, 5.3, 34.22], [2.81, 6.21, 33.05], [0.85, 4.35, 32.76], [3.49, 3.49, 32.87], [5.18, 5.18, 31.71]], "largest_force_eV_per_A": 0.04}, "notes_on_the_results": {"warnings": ["The Fermi level has reached r²SCAN's own conduction band, whose carriers hold it back, so the barriers are less sure. The edges are read just behind the relaxed atoms.", "A negative barrier's size isn't reliable, since the edges were corrected after the charge had settled, and the k-mesh misses the band's extremum. It means that there is little or no barrier, and that the other is about the gap."]}, "run_times": ["structure search with the learned potential PET-MAD and D3 (120 atoms): 302 s on 16 vCPUs (AMD EPYC).", "r²SCAN+rVV10 potentials and edges of a bulk crystal in our DFT code (4 atoms): 5 s on 16 vCPUs (AMD EPYC).", "HSE06 band edges of a bulk crystal in our DFT code (4 atoms): 13 s on 16 vCPUs (AMD EPYC).", "r²SCAN+rVV10 relaxation of a slab in our DFT code, 5 runs (40 to 120 atoms): 49 to 687 s each on 16 vCPUs (AMD EPYC, Intel Xeon).", "r²SCAN+rVV10 single point of a slab in our DFT code, 2 runs (120 atoms): 258 to 372 s each on 60 vCPUs (AMD EPYC, Intel Xeon).", "r²SCAN+rVV10 single point of a slab in our DFT code, 3 runs (40 to 80 atoms): 53 to 185 s each on 16 vCPUs (AMD EPYC, Intel Xeon)."]}